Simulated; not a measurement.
{"series": "Adsorption of SiH4 on AlN(10-10)", "what_changes": "how the surface is ended", "about": "These values are gathered from the members' own records, and the series may have further members that aren't given here. A pair of members is compared in the methods that have both. The methods disagree on it if two put it in opposite orders, each by more than any stated margin, and it's otherwise too close to tell if one is within that margin. Signs are counted likewise. A percentage is null where the mean size is within the margin. Agreement between methods doesn't show that they're right.", "quantities": [{"quantity": "adsorption energy, in eV", "methods_and_checks": ["Plane-wave PAW DFT, with one adsorbate in a periodic slab's cell. A learned potential proposed the poses, r²SCAN+rVV10 relaxed the best, and the other functionals took its lowest structure, which they relaxed again on metals and left as it was elsewhere, so another form may be lower in them. Each value is for the lowest structure found in which the adsorbate stays whole, counted from the clean slab and the free adsorbate, and is negative for binding. A member that reacted in every start, or in effect in its lowest structure, is missing. Reactions weren't searched for and no barrier was calculated, so a member with no remark on a lower product may be only metastable too. Members can also differ in their cell, as each one's coverage shows, and unlike surfaces in their slab's thickness and in how fully they're ended."], "members": [{"member": "bare AlN(10-10)", "note": "1.1 per nm²; H partly bonded to the surface's Al at 1.89 Å; the search also met a lower product of a reaction, at -2.58 eV in r²SCAN+rVV10; its class is unchecked against measurements", "r²SCAN+rVV10": -0.58, "rev-vdW-DF2": -0.53, "RPBE-D3": -0.54, "HSE06-D3": -0.71, "ωB97M-V": -0.6}, {"member": "AlN(10-10), with one F on each top Al and one H on each top N", "note": "1.1 per nm²; no bond to the surface; its class is unchecked against measurements", "r²SCAN+rVV10": -0.3, "rev-vdW-DF2": -0.27, "RPBE-D3": -0.28, "HSE06-D3": -0.35, "ωB97M-V": -0.33}, {"member": "AlN(10-10), with one NH₂ on each top Al and one H on each top N", "note": "1.1 per nm²; no bond to the surface; its class is unchecked against measurements", "r²SCAN+rVV10": -0.26, "rev-vdW-DF2": -0.2, "RPBE-D3": -0.24, "HSE06-D3": -0.32, "ωB97M-V": -0.29}, {"member": "AlN(10-10), with one OH on each top Al and one H on each top N", "note": "1.1 per nm²; no bond to the surface; counted from a metastable form of the clean slab; its class is unchecked against measurements", "r²SCAN+rVV10": -0.31, "rev-vdW-DF2": -0.25, "RPBE-D3": -0.28, "HSE06-D3": -0.35, "ωB97M-V": -0.34}], "agreement": {"margin": 0.05, "all methods": {"on_each_member's_sign": {"agree": 4, "disagree": 0}, "on_each_pair's_order": {"agree": 3, "disagree": 0, "too_close_to_tell": 3}}, "rev-vdW-DF2 against r²SCAN+rVV10": {"on_each_member's_sign": {"agree": 4, "disagree": 0}, "on_each_pair's_order": {"agree": 3, "disagree": 0, "too_close_to_tell": 3}, "mean_difference": 0.05, "mean_absolute_difference_as_percent_of_the_mean_size": 13.8, "mean_absolute_difference_in_changes_between_members_as_percent_of_their_mean_size": 10.3}, "RPBE-D3 against r²SCAN+rVV10": {"on_each_member's_sign": {"agree": 4, "disagree": 0}, "on_each_pair's_order": {"agree": 3, "disagree": 0, "too_close_to_tell": 3}, "mean_difference": 0.0275, "mean_absolute_difference_as_percent_of_the_mean_size": 7.6, "mean_absolute_difference_in_changes_between_members_as_percent_of_their_mean_size": 7.2}, "HSE06-D3 against r²SCAN+rVV10": {"on_each_member's_sign": {"agree": 4, "disagree": 0}, "on_each_pair's_order": {"agree": 3, "disagree": 0, "too_close_to_tell": 3}, "mean_difference": -0.07, "mean_absolute_difference_as_percent_of_the_mean_size": 19.3, "mean_absolute_difference_in_changes_between_members_as_percent_of_their_mean_size": 28.9}, "ωB97M-V against r²SCAN+rVV10": {"on_each_member's_sign": {"agree": 4, "disagree": 0}, "on_each_pair's_order": {"agree": 3, "disagree": 0, "too_close_to_tell": 3}, "mean_difference": -0.0275, "mean_absolute_difference_as_percent_of_the_mean_size": 7.6, "mean_absolute_difference_in_changes_between_members_as_percent_of_their_mean_size": 3.1}}}]}